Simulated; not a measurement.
{"material": "amorphous Si₃₆Ta₃₅La₂₉ oxynitride with 23% N", "family": "silicate, aluminate and oxynitride glasses", "design": {"Al": 0, "Mg": 0, "Sr": 0, "La": 29, "Y": 0, "Sc": 0, "Ta": 35, "Ti": 0, "nitrogen": 23}, "nominal_atomic_percent": {"Si": 12.76, "Ta": 12.41, "La": 10.28, "O": 49.7, "N": 14.85}, "method": "One small cell of this glass, which a learned potential quenched from the melt. r²SCAN in the DFT code relaxed the atoms without spin, in a cell whose volume the potential had set, and HSE06 was run on the result. A gap lies between a cell's highest filled and lowest empty levels at Γ, so tail and defect states count. The formation energy is from the elements' crystals and O₂ and N₂ molecules, with no correction. The quench is many orders of magnitude faster than any real melt's, and the glass has no hydrogen or pores, so a deposited film may be denser or lighter. This composition may crystallise, unmix or lose nitrogen when it is really melted.", "check_against_measurements": "None of these values has been checked against measurements.", "atoms_in_the_cell": {"La": 8, "N": 12, "O": 39, "Si": 10, "Ta": 10}, "shows_crystalline_order": false, "formation_energy_ev_per_atom": -2.694, "r2scan_gap_ev": 2.886, "hse06_gap_ev": 3.784, "relaxation": {"converged": true, "steps": 11, "energy_change_ev": -0.377, "largest_force_left_ev_per_angstrom": 0.042}, "structure_from_the_learned_potential": {"cubic_cell_side_angstrom": 10.419, "positions_angstrom": {"La": [[4.561, 4.606, 2.492], [5.26, 8.772, 1.765], [7.904, 2.318, 2.22], [10.151, 8.617, 8.209], [2.396, 9.209, 4.604], [5.582, 8.702, 7.417], [1.649, 1.672, 7.147], [9.033, 7.823, 4.88]], "N": [[3.558, 2.736, 8.259], [8.072, 9.223, 9.522], [1.879, 6.083, 0.163], [2.286, 8.925, 1.96], [1.421, 6.841, 7.819], [5.524, 4.703, 7.797], [0.109, 10.34, 0.571], [2.905, 0.533, 0.008], [5.896, 6.822, 3.381], [7.303, 10.308, 1.396], [6.651, 6.775, 6.102], [8.552, 1.787, 10.094]], "O": [[4.884, 6.58, 0.848], [7.021, 6.318, 9.156], [5.48, 2.47, 3.143], [0.019, 0.557, 8.364], [1.135, 3.33, 3.679], [3.363, 10.032, 7.728], [4.614, 5.155, 5.051], [0.261, 4.603, 8.885], [4.327, 0.091, 3.894], [9.164, 6.332, 7.277], [2.349, 4.479, 6.661], [1.186, 6.147, 2.815], [8.668, 6.011, 3.314], [0.002, 3.343, 6.529], [5.509, 1.476, 10.273], [6.877, 4.75, 1.934], [4.321, 7.862, 5.433], [9.765, 1.392, 3.163], [2.298, 8.529, 9.608], [3.941, 6.654, 8.74], [10.084, 7.633, 0.086], [8.912, 3.568, 4.312], [4.248, 2.345, 5.512], [6.476, 1.024, 5.101], [6.674, 0.643, 7.762], [7.767, 9.384, 6.215], [5.017, 3.983, 0.117], [1.851, 1.155, 2.365], [8.766, 1.461, 6.118], [2.696, 3.529, 0.849], [10.08, 4.278, 1.544], [7.858, 3.867, 6.668], [4.921, 9.206, 9.709], [9.942, 8.368, 2.557], [0.407, 8.742, 5.81], [0.144, 5.714, 5.192], [7.514, 7.518, 1.49], [0.836, 2.384, 9.947], [1.438, 0.983, 4.911]], "Si": [[3.399, 9.742, 9.334], [5.355, 6.654, 4.977], [7.246, 6.232, 2.499], [10.136, 1.183, 9.87], [7.448, 0.549, 6.311], [5.067, 1.453, 4.361], [8.982, 3.048, 5.86], [2.379, 6.93, 9.175], [0.866, 1.693, 3.547], [1.735, 0.006, 1.21]], "Ta": [[7.322, 5.563, 7.36], [5.316, 5.64, 9.668], [0.984, 4.265, 0.188], [3.815, 2.354, 10.079], [7.156, 0.545, 9.79], [8.751, 9.039, 0.962], [0.585, 5.334, 7.098], [10.345, 4.817, 3.495], [4.147, 3.893, 6.701], [1.028, 7.522, 1.476]]}}, "structure_relaxed_by_dft": {"cubic_cell_side_angstrom": 10.419, "positions_angstrom": {"La": [[4.594, 4.622, 2.456], [5.299, 8.817, 1.78], [7.946, 2.299, 2.206], [10.116, 8.588, 8.203], [2.396, 9.249, 4.604], [5.556, 8.708, 7.412], [1.578, 1.738, 7.236], [9.056, 7.897, 4.825]], "N": [[3.622, 2.686, 8.298], [8.15, 9.282, 9.511], [1.901, 6.053, 0.139], [2.268, 8.907, 1.936], [1.438, 6.824, 7.795], [5.475, 4.734, 7.774], [0.07, 10.376, 0.652], [2.859, 0.544, 10.407], [5.927, 6.782, 3.386], [7.324, 10.311, 1.395], [6.649, 6.751, 6.079], [8.542, 1.783, 10.068]], "O": [[4.85, 6.598, 0.85], [6.928, 6.437, 9.09], [5.549, 2.468, 3.135], [0.019, 0.511, 8.395], [1.123, 3.33, 3.703], [3.38, 10.004, 7.716], [4.559, 5.166, 5.079], [0.314, 4.612, 8.895], [4.358, 0.105, 3.849], [9.163, 6.278, 7.287], [2.329, 4.396, 6.735], [1.214, 6.144, 2.811], [8.717, 5.994, 3.274], [10.361, 3.365, 6.539], [5.524, 1.493, 10.36], [6.905, 4.753, 1.889], [4.34, 7.876, 5.4], [9.768, 1.371, 3.213], [2.237, 8.54, 9.582], [3.935, 6.723, 8.704], [10.119, 7.651, 0.081], [8.92, 3.578, 4.303], [4.291, 2.365, 5.478], [6.471, 0.964, 5.1], [6.646, 0.623, 7.768], [7.788, 9.381, 6.234], [4.999, 4.036, 0.056], [1.864, 1.094, 2.451], [8.738, 1.466, 6.122], [2.697, 3.454, 0.881], [10.14, 4.255, 1.548], [7.764, 3.858, 6.59], [4.879, 9.207, 9.717], [9.955, 8.346, 2.543], [0.423, 8.735, 5.756], [0.215, 5.735, 5.171], [7.524, 7.516, 1.493], [0.807, 2.385, 9.906], [1.428, 1.014, 4.983]], "Si": [[3.363, 9.739, 9.325], [5.335, 6.639, 4.965], [7.28, 6.214, 2.484], [10.135, 1.162, 9.885], [7.437, 0.54, 6.333], [5.102, 1.455, 4.337], [8.944, 3.049, 5.852], [2.375, 6.944, 9.173], [0.868, 1.689, 3.601], [1.72, 0.014, 1.227]], "Ta": [[7.274, 5.542, 7.343], [5.268, 5.709, 9.664], [1.023, 4.231, 0.198], [3.858, 2.337, 10.106], [7.17, 0.542, 9.803], [8.771, 9.035, 0.953], [0.544, 5.344, 7.128], [10.349, 4.823, 3.544], [4.137, 3.875, 6.695], [1.025, 7.499, 1.477]]}}, "run_times": ["a learned potential's quench at 7 K/ps in LAMMPS, 4 melts to a run, 4 runs (400 to 403 atoms): 2,966 to 3,044 s each on 4 vCPUs (AMD EPYC).", "a learned potential's quench of 6 small cells in LAMMPS (79 atoms): 172 s on 4 vCPUs (AMD EPYC).", "r²SCAN relaxation, 6 runs (76 to 82 atoms): 51 to 113 s each on 16 vCPUs (AMD EPYC, Intel Xeon).", "r²SCAN single point, 6 runs (76 to 82 atoms): 10 to 17 s each on 16 vCPUs (Intel Xeon).", "HSE06 single point, 6 runs (76 to 82 atoms): 22 to 38 s each on 16 vCPUs (Intel Xeon)."]}